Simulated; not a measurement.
{"formula": "YNi4Sn", "space_group": "Cmmm", "property": "Bader charges", "method": {"name": "r²SCAN, with Bader's analysis of the density", "program": "our DFT code", "known_error": "In our tests on over 100 crystals, our DFT code's and VASP's mean charges of an element differed by 0.01 e in the median, and by about 0.3 e at most, in perchlorates, where our DFT code's match a calculation with all the electrons."}, "notes": ["Sites are numbered by element in the order of the structure's list, and are given only where an element's atoms differ by 0.05 e or more.", "A Bader charge is not an oxidation state: in a salt it's usually smaller, and in an alloy it also counts how the atoms share the space.", "Our own script averages the atoms' charges, and gives any maximum of the density on a bond between two like atoms of a non-metal or metalloid to those atoms.", "Electrons between the atoms, as in an electride, count as an atom's unless the density has a maximum there.", "The values leave out spin–orbit coupling."], "structure": {"cell": {"a": 5.008, "b": 8.818, "c": 4.074}, "sites": [["Y", "2a", 0, 0, 0], ["Ni", "4f", 0.25, 0.25, 0.5], ["Ni", "4i", 0, 0.3145, 0], ["Sn", "2c", 0.5, 0, 0.5]], "relaxed_in": "r²SCAN", "starting_structure": "a guess, made by putting other elements into another crystal's structure, and relaxing or resizing it with learned potentials"}, "values": {"mean_charges_e": {"Y": 1.71, "Ni": -0.42, "Sn": -0.04}, "charges_of_unlike_sites_e": {"Ni1": -0.39, "Ni2": -0.44}, "mean_basin_volumes_Å3": {"Y": 14.9, "Ni": 13.9, "Sn": 19.6}}, "ground_state": {"method": "r²SCAN", "program": "our DFT code", "energy_above_hull_meV_per_atom": 19, "magnetic_order": "none"}, "repeats": [{"of": "Bader's analysis", "report": ["The program critic2 divided VASP's r²SCAN density of our DFT code's structure among the atoms by Bader's method.", "Bader charges, in e, as each element's mean: Y +1.71, Ni −0.42 and Sn −0.02.", "Where an element's atoms differ, their charges by site are: Ni1 −0.40 and Ni2 −0.45."]}], "run_times": {"this_property": ["Our DFT code, r²SCAN single point with Bader charges (6 atoms, 960 k-points): 35 s on 4 vCPUs (AMD EPYC)."]}}